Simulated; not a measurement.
{"material": "amorphous Si₇₃Al₂₀Ta₇ oxide", "family": "silicate, aluminate and oxynitride glasses", "design": {"Al": 20, "Mg": 0, "Sr": 0, "La": 0, "Y": 0, "Sc": 0, "Ta": 7, "Ti": 0, "nitrogen": 0}, "nominal_atomic_percent": {"Si": 24.87, "Al": 6.81, "Ta": 2.38, "O": 65.93}, "method": "One small cell of this glass, which a learned potential quenched from the melt. r²SCAN in the DFT code relaxed the atoms without spin, in a cell whose volume the potential had set, and HSE06 was run on the result. A gap lies between a cell's highest filled and lowest empty levels at Γ, so tail and defect states count. The formation energy is from the elements' crystals and O₂ and N₂ molecules, with no correction. The quench is many orders of magnitude faster than any real melt's, and the glass has no hydrogen or pores, so a deposited film may be denser or lighter. This composition may crystallise or unmix when it is really melted.", "check_against_measurements": "None of these values has been checked against measurements.", "atoms_in_the_cell": {"Al": 4, "O": 51, "Si": 20, "Ta": 2}, "shows_crystalline_order": false, "formation_energy_ev_per_atom": -2.919, "r2scan_gap_ev": 4.177, "hse06_gap_ev": 5.358, "relaxation": {"converged": true, "steps": 7, "energy_change_ev": -0.097, "largest_force_left_ev_per_angstrom": 0.044}, "structure_from_the_learned_potential": {"cubic_cell_side_angstrom": 10.547, "positions_angstrom": {"Al": [[3.118, 2.704, 1.196], [8.202, 2.194, 2.247], [6.261, 10.449, 3.119], [3.782, 2.83, 7.174]], "O": [[0.732, 0.982, 9.197], [4.863, 0.931, 3.255], [10.519, 8.759, 8.983], [2.63, 5.689, 2.524], [0.711, 9.111, 4.737], [1.646, 4.393, 4.665], [4.349, 4.915, 4.278], [4.826, 8.669, 7.628], [10.124, 1.592, 7.041], [3.959, 2.089, 5.577], [0.41, 6.129, 8.595], [9.597, 2.607, 1.362], [7.333, 8.204, 6.571], [3.032, 1.147, 0.432], [1.549, 7.304, 0.086], [2.849, 8.564, 3.351], [7.849, 2.291, 5.946], [2.08, 2.591, 7.633], [6.11, 8.99, 2.095], [1.565, 3.433, 1.053], [6.435, 9.694, 9.901], [10.443, 4.642, 2.806], [6.557, 9.719, 4.642], [6.198, 6.595, 8.281], [3.922, 7.935, 0.83], [5.245, 6.737, 5.852], [6.708, 6.706, 0.193], [6.728, 1.775, 10.275], [8.908, 0.024, 10.238], [0.427, 7.787, 2.497], [7.577, 0.664, 2.337], [7.75, 0.751, 8.08], [4.597, 3.264, 0.546], [4.774, 2.355, 8.548], [7.729, 3.306, 3.454], [2.922, 9.429, 6.046], [8.823, 8.282, 4.262], [2.964, 10.187, 8.734], [4.346, 4.447, 6.85], [1.115, 9.968, 0.331], [2.411, 0.542, 4.082], [10.335, 3.549, 8.685], [10.141, 4.977, 0.308], [0.118, 6.491, 4.731], [6.373, 4.274, 9.587], [8.485, 5.557, 8.972], [2.298, 7.824, 8.08], [6.729, 4.611, 5.493], [8.786, 10.302, 5.911], [9.444, 4.231, 5.218], [3.188, 2.931, 3.083]], "Si": [[0.589, 2.305, 8.05], [3.687, 1.572, 4.105], [5.542, 2.894, 9.843], [9.98, 5.035, 9.265], [1.074, 7.5, 9.092], [2.263, 9.538, 4.553], [5.91, 7.592, 7.044], [6.949, 5.742, 9.401], [7.414, 0.448, 9.632], [10.393, 7.936, 4.03], [8.599, 1.108, 6.738], [5.177, 5.115, 5.673], [2.186, 0.326, 9.963], [3.252, 9.034, 7.576], [7.92, 3.62, 5.01], [0.104, 4.919, 4.374], [10.38, 10.109, 9.857], [7.861, 9.112, 5.307], [0.065, 3.858, 1.384], [2.931, 4.518, 3.666]], "Ta": [[2.243, 7.428, 1.871], [5.73, 8.315, 0.494]]}}, "structure_relaxed_by_dft": {"cubic_cell_side_angstrom": 10.547, "positions_angstrom": {"Al": [[3.119, 2.712, 1.194], [8.231, 2.182, 2.281], [6.267, 10.446, 3.093], [3.783, 2.834, 7.166]], "O": [[0.744, 0.99, 9.205], [4.867, 0.927, 3.233], [10.503, 8.763, 8.992], [2.656, 5.703, 2.525], [0.716, 9.109, 4.73], [1.663, 4.411, 4.664], [4.365, 4.907, 4.285], [4.81, 8.659, 7.638], [10.109, 1.58, 7.052], [3.967, 2.093, 5.565], [0.393, 6.134, 8.601], [9.596, 2.61, 1.361], [7.315, 8.227, 6.574], [3.054, 1.153, 0.424], [1.53, 7.279, 0.101], [2.853, 8.558, 3.357], [7.841, 2.293, 5.943], [2.067, 2.604, 7.623], [6.15, 8.949, 2.061], [1.564, 3.437, 1.033], [6.438, 9.694, 9.894], [10.454, 4.628, 2.815], [6.551, 9.695, 4.607], [6.18, 6.612, 8.293], [3.917, 8.002, 0.799], [5.241, 6.738, 5.859], [6.695, 6.68, 0.202], [6.715, 1.776, 10.257], [8.913, 0.049, 10.208], [0.47, 7.744, 2.533], [7.594, 0.653, 2.327], [7.719, 0.742, 8.058], [4.613, 3.271, 0.568], [4.724, 2.33, 8.564], [7.753, 3.291, 3.473], [2.92, 9.418, 6.05], [8.827, 8.284, 4.271], [2.962, 10.196, 8.728], [4.381, 4.442, 6.862], [1.121, 9.98, 0.324], [2.42, 0.536, 4.081], [10.329, 3.554, 8.694], [10.128, 4.991, 0.32], [0.11, 6.488, 4.749], [6.338, 4.266, 9.542], [8.473, 5.55, 8.968], [2.288, 7.818, 8.1], [6.746, 4.623, 5.507], [8.767, 10.313, 5.883], [9.466, 4.227, 5.24], [3.194, 2.936, 3.076]], "Si": [[0.583, 2.311, 8.047], [3.697, 1.568, 4.097], [5.518, 2.89, 9.837], [9.966, 5.03, 9.274], [1.059, 7.504, 9.107], [2.265, 9.542, 4.558], [5.905, 7.595, 7.047], [6.933, 5.728, 9.4], [7.4, 0.455, 9.613], [10.389, 7.925, 4.054], [8.584, 1.11, 6.731], [5.195, 5.118, 5.681], [2.194, 0.336, 9.97], [3.239, 9.029, 7.587], [7.935, 3.631, 5.023], [0.111, 4.916, 4.382], [10.389, 10.131, 9.85], [7.844, 9.113, 5.301], [0.061, 3.866, 1.386], [2.949, 4.522, 3.678]], "Ta": [[2.259, 7.442, 1.878], [5.739, 8.301, 0.468]]}}, "run_times": ["a learned potential's quench at 7 K/ps in LAMMPS, 4 melts to a run, 4 runs (399 to 402 atoms): 4,090 to 4,107 s each on 4 vCPUs (AMD EPYC).", "a learned potential's quench of 6 small cells in LAMMPS (82 atoms): 162 s on 4 vCPUs (Intel Xeon).", "r²SCAN relaxation, 6 runs (77 to 82 atoms): 25 to 90 s each on 16 vCPUs (AMD EPYC, Intel Xeon).", "r²SCAN single point, 6 runs (77 to 82 atoms): 6 to 22 s each on 16 vCPUs (AMD EPYC, Intel Xeon).", "HSE06 single point, 6 runs (77 to 82 atoms): 11 to 24 s each on 16 vCPUs (AMD EPYC, Intel Xeon)."]}